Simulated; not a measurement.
{"formula": "Nb8N", "space_group": "P4_2/mnm", "property": "Bader charges", "method": {"name": "r²SCAN, with Bader's analysis of the density", "program": "our DFT code", "known_error": "In our tests on over 100 crystals, our DFT code's and VASP's mean charges of an element differed by 0.01 e in the median, and by about 0.3 e at most, in perchlorates, where our DFT code's match a calculation with all the electrons."}, "notes": ["Sites are numbered by element in the order of the structure's list, and are given only where an element's atoms differ by 0.05 e or more.", "A Bader charge is not an oxidation state: in a salt it's usually smaller, and in an alloy it also counts how the atoms share the space.", "Our own script averages the atoms' charges, and gives any maximum of the density on a bond between two like atoms of a non-metal or metalloid to those atoms.", "Electrons between the atoms, as in an electride, count as an atom's unless the density has a maximum there."], "structure": {"cell": {"a": 9.598, "c": 3.267}, "sites": [["Nb", "4f", 0.154, 0.154, 0], ["Nb", "4f", 0.3887, 0.3887, 0], ["Nb", "8i", 0.1164, 0.6262, 0], ["N", "2a", 0, 0, 0]], "relaxed_in": "r²SCAN", "starting_structure": "a guess, made by putting other elements into another crystal's structure, and relaxing or resizing it with learned potentials"}, "values": {"mean_charges_e": {"Nb": 0.22, "N": -1.78}, "charges_of_unlike_sites_e": {"Nb1": 0.26, "Nb2": 0.65, "Nb3": -0.01}, "mean_basin_volumes_Å3": {"Nb": 17.5, "N": 10.2}}, "ground_state": {"method": "r²SCAN", "program": "our DFT code", "energy_above_hull_meV_per_atom": 26, "magnetic_order": "none"}, "run_times": {"this_property": ["Our DFT code, r²SCAN single point with Bader charges (18 atoms, 288 k-points): 86 s on 4 vCPUs (AMD EPYC)."]}}